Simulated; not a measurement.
{"formula": "CaY2RhO6", "space_group": "P2_1/c", "property": "orbital make-up of the electronic states", "method": {"name": "r²SCAN, with Löwdin's projections of the states", "program": "our DFT code", "known_error": "In our tests on 61 crystals, our DFT code and VASP agreed within 0.05 eV on a centre and 1 point on a share nine times in ten, but another choice of orbitals often changes a share by 10 to 60% of itself, and typically moves a centre by 0.1 eV, or by 0.3 for an early metal's d and 0.7 for a metal's p."}, "notes": ["Our DFT code projects the states on free atoms' orbitals, made orthogonal by Löwdin's method, and our own script averages over energy, so counts and shares are approximate.", "A shell's centre is the mean energy of the middle 80% of its filled states, over all its element's atoms, and its marks are the means around their 10% and 90% points. Its count includes its share of the bonds, so a formally empty shell has one too.", "What a shell has below the lowest energy that is counted, as in the 2s bands of N, O and F, is left out, so its count can be short.", "Energies are from the valence-band top, and states are counted down to −12 eV. A shell may have gaps between its marks, so its centre is a mean and needn't be a level. Weight in a distant band can pull a mark far out, and the centre too.", "The shares of the highest filled and the lowest empty state are means over any states that are degenerate with them. Those within 0.3 eV can differ, since a flatter band nearby can outweigh that state.", "The rest of the states lies in shells that aren't named, such as most elements' outer s, or in no orbital, as between the atoms. Most metals' empty p shells aren't projected on, so their neighbours' counts and shares take in part of that weight.", "The empty d shell of Ca is projected on for the shares, and not for the counts.", "The d shells of Ca and Y are wide enough to take in part of the neighbours' states, so their weight in the filled states can be too high.", "The remaining notes are on the crystal's structure and ground state.", "r²SCAN can choose the wrong magnetic order, or give one to a crystal that really has none."], "caution": "The crystal's structure or ground state is in some doubt; see the notes after the results.", "structure": {"cell": {"a": 5.428, "b": 5.831, "c": 9.625, "beta": 124.66}, "sites": [["Y", "4e", 0.2217, 0.0675, 0.7454], ["Ca", "2a", 0, 0, 0], ["Rh", "2d", 0.5, 0, 0.5], ["O", "4e", 0.1445, 0.1768, 0.4404], ["O", "4e", 0.243, 0.7086, 0.4158], ["O", "4e", 0.4122, 0.0709, 0.2719]], "relaxed_in": "r²SCAN", "starting_structure": "a guess, made by putting other elements into a known structure and scaling its cell"}, "values": {"filled_shells": {"Y 4d": {"electrons_per_atom": 1.2, "centre_eV": -3.7, "lower_mark_eV": -5.4, "upper_mark_eV": -1.8}, "Rh 4d": {"electrons_per_atom": 6.9, "centre_eV": -3.43, "lower_mark_eV": -5.8, "upper_mark_eV": -0.4}, "O 2p": {"electrons_per_atom": 5.0, "centre_eV": -3.24, "lower_mark_eV": -5.4, "upper_mark_eV": -1.5}}, "shares_within_0.3_eV_of_the_valence_band_top_percent": {"Rh 4d": 55, "O 2p": 40, "Y 4d": 3, "Ca 3d": 1, "the rest": 2}, "shares_within_0.3_eV_of_the_conduction_band_bottom_percent": {"Rh 4d": 60, "O 2p": 34, "Y 4d": 3, "Ca 3d": 1, "the rest": 2}, "shares_of_the_highest_filled_state_percent": {"Rh 4d": 51, "O 2p": 46, "Y 4d": 1, "the rest": 2}, "shares_of_the_lowest_empty_state_percent": {"Rh 4d": 63, "O 2p": 28, "Y 4d": 4, "Ca 3d": 2, "the rest": 2}, "other_spins_edge_below_the_valence_band_top_eV": 0.22, "other_spins_edge_above_the_conduction_band_bottom_eV": 2.12, "top_and_bottom_have_opposite_spins": false}, "ground_state": {"method": "r²SCAN", "program": "our DFT code", "energy_above_hull_meV_per_atom": 82, "magnetic_order": "ferromagnetic", "kind_of_order_is_decided_in_this_method": false}, "notes_on_the_results": {"notes": ["The remaining notes are on the crystal's structure and ground state.", "The crystal's relaxation moved far from the starting structure.", "The magnetic order is undecided, since the lowest states are too close to rank with confidence.", "The gap depends on the order: in r²SCAN and on the same k-points, another state, with opposed spins and no net moment, has a gap of 0.28 eV.", "Without a U, the gap in r²SCAN of a compound with moments on an open d shell can be several times too narrow.", "The ground state leaves out spin–orbit coupling, which is strong on Rh, and can change or remove the moments, and with them the order and any gap."]}, "run_times": {"this_property": ["Our DFT code, r²SCAN single point with density of states, 2 runs (20 atoms, 210 k-points, 700-point k-mesh for the density of states, spin-polarised): 93 s to 1.8 min each on 16 vCPUs (AMD EPYC).", "Of these, the runs added for the analysis of the shells (methods run: r²SCAN) used 29 vCPU-minutes.", "Of these, the runs added for the analysis of the band edges (methods run: r²SCAN) used 25 vCPU-minutes.", "A calculation may also rest on runs that weren't added for it."]}}